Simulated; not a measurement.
{"formula": "Ca3CuGa3Si2", "space_group": "P-62m", "property": "plasma frequency and Fermi velocity", "method": {"name": "r²SCAN", "program": "The DFT code and BoltzTraP2 26.3.1", "known_error": "In our tests on 28 metals, its plasma frequencies missed the measured ones by 13% in the median and were mostly too high, most of all in the magnets Fe and FeSn, at 1.7 and 2.6 times the measured."}, "notes": ["BoltzTraP2 interpolated the bands from 112 irreducible k-points. The sums over the Fermi surface are at 300 K, without spin–orbit coupling. The plasma frequency is Drude's, unscreened. All electrons are taken to have one mean free path λ, which isn't calculated. Correlations that make electrons heavier are left out."], "values": {"plasma_frequency_eV": 3.23, "rms_fermi_velocity_1e5_m_per_s": 6.6, "resistivity_times_mean_free_path_1e-16_ohm_m2": 32.0, "lowest_plasma_frequency_eV": 3.13, "highest_plasma_frequency_eV": 3.43, "resistivity_times_mean_free_path_along_best_axis_1e-16_ohm_m2": 26.1, "resistivity_times_mean_free_path_along_worst_axis_1e-16_ohm_m2": 36.1}, "structure": {"cell": {"a": 6.891, "c": 4.309}, "sites": [["Ca", "3f", 0.4171, 0, 0], ["Cu", "1a", 0, 0, 0], ["Ga", "3g", 0.7601, 0, 0.5], ["Si", "2d", "1/3", "2/3", 0.5]], "relaxed_in": "r²SCAN", "starting_structure": "a guess, made by putting other elements into a known structure and scaling its cell"}, "ground_state": {"method": "r²SCAN", "program": "dft", "energy_above_hull_meV_per_atom": 109, "magnetic_order": "none"}, "notes_on_the_results": {"notes": ["The plasma frequency is 3.13 eV in the ab plane and 3.43 along c, with a root mean square of 3.23. On their own k-mesh, these sums have 0.18 states per eV and atom at the Fermi level.", "The resistivity times λ is 36.1 × 10⁻¹⁶ Ω m² in the ab plane and 26.1 along c, with a harmonic mean of 32.0."]}, "run_times": {"this_property": ["r²SCAN single point with band energies, 2 runs (9 atoms, 324 k-points): 24 s (bands at 48 k-points) and 26 s (bands at 112 k-points) on 4 vCPUs (AMD EPYC).", "r²SCAN single point with band energies (9 atoms, 324 k-points, bands at 320 k-points): 16 s on 16 vCPUs (AMD EPYC).", "BoltzTraP2, band interpolation and Boltzmann transport, 2 runs (9 atoms, 5 bands): 4 s (112 irreducible k-points) and 5 s (48 irreducible k-points) on 4 vCPUs (AMD EPYC).", "Together these used 8.2 vCPU-minutes."]}}